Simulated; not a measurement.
{"material": "I-43d Bi₄Si₃O₁₂(110) on F-43m SiC(110)", "family": "junctions of semiconductors and insulators", "design": {"substrate": "SiC", "film": "Bi4Si3O12", "fit": 1}, "method": "One abrupt interface between two stoichiometric slabs in vacuum, at 0 K, with the film strained to the substrate. Indices are on the axes of each space group's standard setting. Each crystal was relaxed beforehand in r²SCAN+rVV10 in VASP. The learned potential PET-MAD ranked its faces and endings, and with D3 chose the arrangement, and but for magnetic metals and some other magnets set the film's thinning and inner displacements and each slab's far face, which DFT holds as they are. r²SCAN+rVV10 in our DFT code (PAW, 480 eV, dipole correction) relaxed up to 6 Å on each side of the interface, and the same atoms of each slab alone, for up to three pairs of endings. The values are those of the pair with the highest work of separation less the cost of its two cuts, which is the potential's less what the bare slabs gain in DFT. Band edges are those of the unstrained bulk crystals in HSE06, plus any spin–orbit shift, lined up by the atoms' potentials in each slab's middle, and followed to the interface along any field there. The spin–orbit shifts of Bi₄Si₃O₁₂ are HSE06's own, on that build. They're how far the whole zone's edges move, against the mean potential, when the coupling is turned on.", "check_against_measurements": {"summary": "The valence offsets were compared with published measurements on 103 pairs, whatever face was measured, and the conduction offsets on 40, many of them derived from measured gaps. They were 0.91 and 0.93 eV off (root mean square). Half of the valence offsets were within 0.38 eV, but 19 missed by over 1 eV, and the worst by 3.9 eV. Sorted afterwards, those with a face that is said to be made neutral by a partly filled plane, or with a warning of a field, did no better than predicting no change, and those with a gap of over 6 eV were about 1.2 eV off. The work and the dipole are unchecked. About a fifth of the library was added after this comparison: most of its magnets, ordered alloys and semimetals, every crystal of over 24 atoms, and those with Pr, Nd or a noble gas.", "properties": {"valence offset": {"bar": "missed, with a mean error in a change of 0.92 eV, against a bar of 0.35 and 1.76 for predicting no change", "least_change_taken_as_resolved": "0.95 eV"}, "conduction offset": {"bar": "missed, with a mean error in a change of 0.70 eV, against a bar of 0.35 and 1.42 for predicting no change", "least_change_taken_as_resolved": "0.95 eV"}}}, "known_limit": "Our DFT code often warns that a k-mesh, which is shifted off Γ, lacks the crystal's symmetry. For 107 bulk crystals with that warning, the HSE06 gaps were within 0.1 eV of VASP's. Its effect on the slabs is untested.", "warnings": ["Only those faces of Bi₄Si₃O₁₂ that have small cells were tried, so it may have one of lower energy.", "Nothing tests how far the two crystals would react in time, or whether this interface could be grown. Other faces, endings or oxygen contents can give very different values."], "caution": "Some of these results are doubtful; see the notes after them.", "substrate": {"formula": "SiC", "space_group": "F-43m", "lattice_lengths_A": [4.35, 4.35, 4.35], "face": "(110)", "cells_in_the_ending": 1, "outer_planes_before_relaxing": "SiC, SiC at 1.5 Å", "on_the_relaxed_bare_face": "each element's outermost atom lies at a depth of 0.0 Å for C and 0.2 Å for Si", "hse06_gap_eV": 2.22, "r2scan_rvv10_gap_without_spin_orbit_coupling_eV": 1.68, "spin_orbit_coupling_included": false, "bare_ionisation_energy_eV": 6.72, "bare_electron_affinity_eV": 4.49}, "film": {"formula": "Bi4Si3O12", "space_group": "I-43d", "lattice_lengths_A": [10.239, 10.239, 10.239], "face": "(110)", "cells_in_the_ending": 1, "outer_planes_before_relaxing": "O, Bi at 0.6 Å, O at 1.1 Å, BiSiO₂ at 1.7 Å (the cut goes through a plane of Bi₂, and leaves it partly filled, with Bi)", "on_the_relaxed_bare_face": "each element's outermost atom lies at a depth of 0.0 Å for O, 0.8 Å for Bi and 1.3 Å for Si", "note": "The lattice lengths are the unstrained crystal's, and the bare levels the strained film's.", "hse06_gap_eV": 4.69, "r2scan_rvv10_gap_without_spin_orbit_coupling_eV": 4.54, "spin_orbit_coupling_included": true, "bare_ionisation_energy_eV": 7.19, "bare_electron_affinity_eV": 2.49}, "fit": "1 cell of Bi₄Si₃O₁₂(110) on 6 of SiC(110), with [1-11] along [1-1-4], in 80.3 Å² and 239 atoms; the film is strained by +4.1% and +4.1% in the plane and −1.6% along its normal", "values": {"valence_offset_eV": -2.13, "conduction_offset_eV": 0.33, "work_of_separation_J_per_m2": 1.84, "shortest_distance_across_A": 1.67, "interface_dipole_eV": -1.66, "alignment": "straddling (type I), with the lower conduction edge in SiC and the higher valence edge in SiC"}, "standard_errors": {}, "definitions": {"valence_offset_eV": "The film's valence edge less the substrate's.", "conduction_offset_eV": "The film's conduction edge less the substrate's.", "work_of_separation_J_per_m2": "The energy to part the interface into two relaxed slabs, with the film still strained.", "shortest_distance_across_A": "The shortest distance between an atom of the substrate and one of the film.", "interface_dipole_eV": "How far joining raises the film's levels against the substrate's, from where a common vacuum level puts them."}, "search": ["the learned potential PET-MAD, with D3's dispersion, relaxed 32 placings, and has a work of separation of 1.87 J/m² for this one", "SiC ends, before relaxing and in one cell of its face, in SiC, SiC at 1.5 Å", "Bi₄Si₃O₁₂ ends, before relaxing and in one cell of its face, in O, Bi at 0.6 Å, O at 1.1 Å, BiSiO₂ at 1.7 Å (the cut goes through a plane of Bi₂, and leaves it partly filled, with Bi)"], "other_endings": [], "bonding": "shortest distance across 1.67 Å (O–Si, the film's atom first); contacts within 1.17 times their covalent radii and 0.7 Å of both atoms' shortest: O–Si 6.2 per nm² at 1.67–1.79 Å, Bi–C 2.5 per nm² at 2.26–2.31 Å, Bi–Si 1.2 per nm² at 3.02 Å", "structure": {"cell_A": [[3.076, 8.701, 0.0], [-9.228, 0.0, 0.0], [0.0, 0.0, 50.4]], "symbols": "Si C Si C Si C Si C Si C Si C Si C Si C Si C Si C Si C Si C Si C Si C Si C Si C Si C Si C Si C Si C Si C Si C Si C Si C Si C Si C Si C Si C Si C Si C Si C Si C Si C Si C Si C Si C Si C Si C Si C Si C Si C Si C Si C Si C Si C Si C Si C Si C Si C Si C Si C Si C Si C Si C Si C Si C Si C Si C Si C Si C Si C Si C Si C Si C Si C Si C Si C Si C Si C Si C Si C Si C O Bi O Si O O Bi O O Si O O Bi O O Si O O Bi Bi O O Si O O Bi O O Si O O Bi O O Si O O Bi Bi O O Si O O Bi O O Si O O Bi O O Si O O Bi Bi O O Si O O Bi O O Si O O Bi O O Si O O Bi Bi O O Si O O Bi O O Si O O Bi O O Si O Bi O", "substrate_atoms": 144, "positions_from_the_learned_potential_A": [[-4.62, 1.95, 7.47], [-6.15, 1.13, 7.23], [-6.15, 0.0, 8.7], [-4.62, 3.29, 8.74], [-4.62, 2.17, 10.31], [-6.15, 1.08, 10.28], [-6.15, 0.0, 11.82], [-4.62, 3.27, 11.83], [-4.61, 2.18, 13.36], [-6.15, 1.09, 13.36], [-6.15, 0.0, 14.9], [-4.61, 3.26, 14.9], [-4.61, 2.18, 16.44], [-6.15, 1.09, 16.44], [-6.15, 0.0, 17.97], [-4.61, 3.26, 17.97], [-4.61, 2.17, 19.52], [-6.15, 1.08, 19.52], [-3.08, 8.7, 21.07], [-4.62, 3.26, 21.04], [-4.61, 2.19, 22.64], [-6.18, 1.14, 22.59], [-3.02, 8.68, 24.06], [-4.66, 3.27, 24.07], [-4.62, 6.3, 7.47], [-6.15, 5.48, 7.23], [-6.15, 4.35, 8.7], [-4.62, 7.64, 8.74], [-4.62, 6.52, 10.31], [-6.15, 5.43, 10.28], [-6.15, 4.35, 11.82], [-4.62, 7.62, 11.83], [-4.61, 6.53, 13.36], [-6.15, 5.44, 13.36], [-6.15, 4.35, 14.9], [-4.61, 7.61, 14.9], [-4.61, 6.53, 16.44], [-6.15, 5.44, 16.44], [-6.15, 4.35, 17.97], [-4.61, 7.61, 17.97], [-4.62, 6.52, 19.53], [-6.16, 5.43, 19.52], [-6.13, 4.36, 21.09], [-4.61, 7.59, 21.08], [-4.6, 6.49, 22.65], [-6.14, 5.43, 22.67], [-6.13, 4.29, 24.23], [-4.6, 7.69, 24.18], [-1.54, 1.95, 7.47], [-3.08, 1.13, 7.23], [-3.08, 0.0, 8.7], [-1.54, 3.29, 8.74], [-1.54, 2.17, 10.31], [-3.08, 1.08, 10.28], [-3.08, 0.0, 11.82], [-1.54, 3.27, 11.83], [-1.54, 2.18, 13.36], [-3.08, 1.09, 13.36], [-3.08, 0.0, 14.9], [-1.54, 3.26, 14.9], [-1.54, 2.18, 16.44], [-3.08, 1.09, 16.44], [-3.08, 0.0, 17.97], [-1.54, 3.26, 17.97], [-1.55, 2.17, 19.5], [-3.08, 1.08, 19.5], [-0.0, 8.68, 21.04], [-1.54, 3.27, 21.0], [-1.54, 2.15, 22.54], [-3.08, 1.09, 22.55], [0.04, 8.57, 24.01], [-1.55, 3.32, 23.91], [-1.54, 6.3, 7.47], [-3.08, 5.48, 7.23], [-3.08, 4.35, 8.7], [-1.54, 7.64, 8.74], [-1.54, 6.52, 10.31], [-3.08, 5.43, 10.28], [-3.08, 4.35, 11.82], [-1.54, 7.62, 11.83], [-1.54, 6.53, 13.36], [-3.08, 5.44, 13.36], [-3.08, 4.35, 14.9], [-1.54, 7.61, 14.9], [-1.54, 6.53, 16.44], [-3.08, 5.44, 16.44], [-3.08, 4.35, 17.97], [-1.54, 7.61, 17.97], [-1.54, 6.52, 19.52], [-3.08, 5.44, 19.52], [-3.08, 4.34, 21.07], [-1.55, 7.6, 21.04], [-1.56, 6.52, 22.63], [-3.09, 5.42, 22.64], [-3.11, 4.17, 24.16], [-1.53, 7.71, 24.01], [-7.69, 1.95, 7.47], [-0.0, 1.13, 7.23], [-0.0, 0.0, 8.7], [-7.69, 3.29, 8.74], [-7.69, 2.17, 10.31], [-0.0, 1.08, 10.28], [-0.0, 0.0, 11.82], [-7.69, 3.27, 11.83], [-7.69, 2.18, 13.36], [0.0, 1.09, 13.36], [-9.23, 0.0, 14.9], [-7.69, 3.26, 14.9], [-7.69, 2.18, 16.44], [0.0, 1.09, 16.44], [-9.23, 0.0, 17.97], [-7.69, 3.26, 17.97], [-7.68, 2.18, 19.52], [0.01, 1.1, 19.48], [-6.15, 8.68, 20.99], [-7.69, 3.29, 21.05], [-7.72, 2.2, 22.59], [0.02, 1.09, 22.47], [2.99, 8.59, 23.89], [-7.73, 3.36, 24.14], [1.53, 6.3, 7.47], [-0.0, 5.48, 7.23], [-0.0, 4.35, 8.7], [1.54, 7.64, 8.74], [1.54, 6.52, 10.31], [-0.0, 5.43, 10.28], [-0.0, 4.35, 11.82], [1.54, 7.62, 11.83], [1.54, 6.53, 13.36], [0.0, 5.44, 13.36], [0.0, 4.35, 14.9], [1.54, 7.61, 14.9], [1.54, 6.53, 16.44], [0.0, 5.44, 16.44], [0.0, 4.35, 17.97], [1.54, 7.61, 17.97], [1.53, 6.52, 19.51], [-0.0, 5.44, 19.51], [-0.02, 4.36, 21.05], [1.54, 7.6, 21.01], [1.53, 6.5, 22.59], [-0.02, 5.44, 22.59], [-0.1, 4.37, 24.14], [1.54, 7.61, 23.96], [-6.77, 3.73, 43.17], [0.28, 3.51, 42.4], [-1.02, 5.13, 42.13], [-6.18, 4.43, 41.84], [-5.68, 5.98, 41.91], [-7.64, 4.46, 41.0], [-4.57, 0.98, 41.48], [-1.11, 7.64, 41.15], [-0.54, 0.03, 41.02], [-1.42, 6.07, 40.86], [-5.07, 3.53, 41.03], [-3.02, 5.89, 40.47], [-5.01, 7.33, 40.52], [-0.33, 2.63, 40.36], [-2.78, 1.65, 40.58], [-1.22, 1.23, 40.17], [-5.87, 0.86, 39.85], [-0.56, 5.65, 39.53], [0.87, 4.09, 38.91], [-3.82, 4.04, 39.32], [-5.32, 5.78, 38.8], [-1.35, 0.75, 38.62], [-6.13, 1.4, 38.32], [-7.74, 1.65, 38.13], [-5.34, 2.81, 38.08], [-0.23, 7.63, 38.04], [1.49, 6.27, 37.81], [-0.76, 3.62, 37.56], [-6.15, 6.27, 37.43], [-5.59, 0.25, 37.29], [-5.63, 7.75, 37.03], [-0.2, 1.11, 36.86], [-3.15, 4.26, 36.79], [-1.36, 6.25, 36.77], [-1.56, 4.63, 36.57], [0.52, 8.6, 36.25], [-5.97, 5.23, 36.17], [-4.83, 3.42, 35.66], [-3.29, 7.77, 35.67], [-7.51, 0.87, 35.16], [-1.02, 4.26, 35.07], [-3.1, 0.28, 34.76], [-2.9, 1.9, 34.56], [-1.61, 8.61, 34.54], [1.34, 5.46, 34.47], [-7.17, 3.4, 34.3], [-4.04, 4.6, 34.04], [-7.69, 1.9, 33.89], [0.84, 8.06, 33.73], [-0.05, 1.9, 33.47], [-1.75, 3.29, 33.3], [-3.74, 7.11, 33.23], [-6.2, 6.08, 33.22], [-4.61, 5.73, 33.01], [0.16, 5.09, 32.69], [-6.8, 1.38, 32.61], [-2.39, 8.42, 32.1], [2.22, 8.42, 32.11], [-2.18, 1.38, 31.59], [-4.45, 5.09, 31.52], [-0.0, 5.73, 31.2], [-1.6, 6.08, 31.0], [0.86, 7.11, 30.98], [-6.36, 3.28, 30.91], [-4.66, 1.9, 30.74], [-3.69, 7.98, 30.38], [-3.09, 1.82, 30.3], [0.6, 4.66, 30.16], [-2.6, 3.33, 29.87], [-3.29, 5.5, 29.73], [-6.16, 8.48, 29.67], [-7.5, 1.82, 29.8], [-7.65, 0.24, 29.39], [-5.7, 4.83, 28.71], [-2.83, 0.73, 29.11], [1.31, 7.61, 28.77], [-0.44, 3.24, 28.76], [-1.42, 4.98, 27.97], [-7.19, 0.04, 27.85], [-6.29, 4.2, 27.34], [-6.08, 5.03, 25.85], [1.3, 3.94, 27.39], [-4.99, 0.61, 26.69], [-2.24, 7.03, 26.83], [2.1, 8.46, 27.03], [-1.65, 5.55, 26.45], [-5.7, 2.72, 27.03], [-3.02, 5.03, 25.62], [-4.53, 6.84, 26.33], [-1.34, 2.47, 26.87], [-2.94, 0.79, 25.47], [-1.47, 1.04, 26.2], [-0.35, 5.3, 25.51], [-7.75, 2.08, 26.02], [-0.32, 1.05, 25.04]], "relaxed_positions_A": [[-4.62, 1.95, 7.47], [-6.15, 1.13, 7.23], [-6.15, 0.0, 8.7], [-4.62, 3.29, 8.74], [-4.62, 2.17, 10.31], [-6.15, 1.08, 10.28], [-6.15, 0.0, 11.82], [-4.62, 3.27, 11.83], [-4.61, 2.18, 13.36], [-6.15, 1.09, 13.36], [-6.15, 0.0, 14.9], [-4.61, 3.26, 14.9], [-4.61, 2.18, 16.44], [-6.15, 1.09, 16.44], [-6.15, 0.0, 17.97], [-4.61, 3.26, 17.97], [-4.61, 2.18, 19.52], [-6.16, 1.09, 19.52], [-3.08, 8.7, 21.07], [-4.61, 3.26, 21.05], [-4.61, 2.19, 22.62], [-6.18, 1.14, 22.6], [-3.02, 8.7, 24.06], [-4.65, 3.25, 24.1], [-4.62, 6.3, 7.47], [-6.15, 5.48, 7.23], [-6.15, 4.35, 8.7], [-4.62, 7.64, 8.74], [-4.62, 6.52, 10.31], [-6.15, 5.43, 10.28], [-6.15, 4.35, 11.82], [-4.62, 7.62, 11.83], [-4.61, 6.53, 13.36], [-6.15, 5.44, 13.36], [-6.15, 4.35, 14.9], [-4.61, 7.61, 14.9], [-4.61, 6.53, 16.44], [-6.15, 5.44, 16.44], [-6.15, 4.35, 17.97], [-4.61, 7.61, 17.97], [-4.61, 6.52, 19.52], [-6.15, 5.44, 19.53], [-6.14, 4.36, 21.1], [-4.61, 7.59, 21.09], [-4.61, 6.51, 22.66], [-6.14, 5.44, 22.7], [-6.11, 4.28, 24.24], [-4.62, 7.72, 24.19], [-1.54, 1.95, 7.47], [-3.08, 1.13, 7.23], [-3.08, 0.0, 8.7], [-1.54, 3.29, 8.74], [-1.54, 2.17, 10.31], [-3.08, 1.08, 10.28], [-3.08, 0.0, 11.82], [-1.54, 3.27, 11.83], [-1.54, 2.18, 13.36], [-3.08, 1.09, 13.36], [-3.08, 0.0, 14.9], [-1.54, 3.26, 14.9], [-1.54, 2.18, 16.44], [-3.08, 1.09, 16.44], [-3.08, 0.0, 17.97], [-1.54, 3.26, 17.97], [-1.54, 2.17, 19.5], [-3.08, 1.08, 19.51], [-0.0, 8.69, 21.05], [-1.54, 3.28, 21.01], [-1.54, 2.15, 22.52], [-3.07, 1.09, 22.58], [0.03, 8.6, 24.05], [-1.54, 3.37, 23.88], [-1.54, 6.3, 7.47], [-3.08, 5.48, 7.23], [-3.08, 4.35, 8.7], [-1.54, 7.64, 8.74], [-1.54, 6.52, 10.31], [-3.08, 5.43, 10.28], [-3.08, 4.35, 11.82], [-1.54, 7.62, 11.83], [-1.54, 6.53, 13.36], [-3.08, 5.44, 13.36], [-3.08, 4.35, 14.9], [-1.54, 7.61, 14.9], [-1.54, 6.53, 16.44], [-3.08, 5.44, 16.44], [-3.08, 4.35, 17.97], [-1.54, 7.61, 17.97], [-1.54, 6.53, 19.52], [-3.08, 5.44, 19.52], [-3.09, 4.35, 21.07], [-1.55, 7.6, 21.05], [-1.55, 6.54, 22.64], [-3.08, 5.43, 22.67], [-3.14, 4.18, 24.17], [-1.54, 7.71, 24.05], [-7.69, 1.95, 7.47], [-0.0, 1.13, 7.23], [-0.0, 0.0, 8.7], [-7.69, 3.29, 8.74], [-7.69, 2.17, 10.31], [-0.0, 1.08, 10.28], [-0.0, 0.0, 11.82], [-7.69, 3.27, 11.83], [-7.69, 2.18, 13.36], [0.0, 1.09, 13.36], [-9.23, 0.0, 14.9], [-7.69, 3.26, 14.9], [-7.69, 2.18, 16.44], [0.0, 1.09, 16.44], [-9.23, 0.0, 17.97], [-7.69, 3.26, 17.97], [-7.69, 2.18, 19.52], [0.0, 1.09, 19.49], [-6.15, 8.69, 21.0], [-7.69, 3.29, 21.06], [-7.71, 2.22, 22.59], [0.03, 1.1, 22.48], [2.98, 8.64, 23.92], [-7.72, 3.35, 24.17], [1.53, 6.3, 7.47], [-0.0, 5.48, 7.23], [-0.0, 4.35, 8.7], [1.54, 7.64, 8.74], [1.54, 6.52, 10.31], [-0.0, 5.43, 10.28], [-0.0, 4.35, 11.82], [1.54, 7.62, 11.83], [1.54, 6.53, 13.36], [0.0, 5.44, 13.36], [0.0, 4.35, 14.9], [1.54, 7.61, 14.9], [1.54, 6.53, 16.44], [0.0, 5.44, 16.44], [0.0, 4.35, 17.97], [1.54, 7.61, 17.97], [1.54, 6.52, 19.51], [-0.0, 5.44, 19.51], [-0.01, 4.36, 21.05], [1.54, 7.59, 21.03], [1.54, 6.5, 22.62], [-0.01, 5.44, 22.6], [-0.06, 4.39, 24.15], [1.54, 7.61, 24.02], [-6.73, 3.76, 43.18], [0.32, 3.54, 42.41], [-0.98, 5.16, 42.14], [-6.15, 4.46, 41.86], [-5.64, 6.01, 41.92], [-7.6, 4.49, 41.02], [-4.53, 1.01, 41.49], [-1.07, 7.67, 41.16], [-0.51, 0.06, 41.03], [-1.38, 6.1, 40.88], [-5.03, 3.56, 41.04], [-2.98, 5.92, 40.48], [-4.98, 7.36, 40.53], [-0.3, 2.66, 40.37], [-2.74, 1.68, 40.59], [-1.18, 1.26, 40.19], [-5.83, 0.89, 39.86], [-0.52, 5.68, 39.54], [0.9, 4.12, 38.92], [-3.78, 4.07, 39.33], [-5.28, 5.81, 38.81], [-1.31, 0.78, 38.63], [-6.1, 1.43, 38.34], [-7.7, 1.68, 38.14], [-5.3, 2.84, 38.09], [-0.2, 7.66, 38.06], [1.53, 6.3, 37.82], [-0.73, 3.65, 37.57], [-6.11, 6.3, 37.44], [-5.55, 0.28, 37.31], [-5.59, 7.78, 37.04], [-0.17, 1.14, 36.88], [-3.11, 4.29, 36.8], [-1.33, 6.28, 36.78], [-1.53, 4.66, 36.58], [0.55, 8.63, 36.26], [-5.93, 5.26, 36.19], [-4.79, 3.45, 35.67], [-3.26, 7.8, 35.68], [-7.48, 0.9, 35.17], [-0.99, 4.29, 35.09], [-3.07, 0.31, 34.77], [-2.86, 1.93, 34.57], [-1.58, 8.64, 34.55], [1.38, 5.49, 34.48], [-7.13, 3.43, 34.31], [-4.01, 4.63, 34.05], [-7.66, 1.93, 33.9], [0.88, 8.09, 33.74], [-0.02, 1.93, 33.48], [-1.72, 3.32, 33.31], [-3.71, 7.14, 33.24], [-6.17, 6.11, 33.23], [-4.58, 5.76, 33.02], [0.2, 5.12, 32.71], [-6.77, 1.41, 32.62], [-2.36, 8.45, 32.11], [2.26, 8.45, 32.12], [-2.14, 1.41, 31.6], [-4.41, 5.12, 31.53], [0.03, 5.76, 31.22], [-1.56, 6.11, 31.01], [0.9, 7.14, 30.99], [-6.33, 3.31, 30.92], [-4.63, 1.93, 30.75], [-3.66, 8.02, 30.46], [-3.05, 1.87, 30.31], [0.63, 4.67, 30.19], [-2.56, 3.38, 29.91], [-3.24, 5.5, 29.72], [-6.12, 8.51, 29.71], [-7.47, 1.86, 29.83], [-7.62, 0.27, 29.45], [-5.66, 4.8, 28.75], [-2.81, 0.76, 29.14], [1.36, 7.67, 28.74], [-0.37, 3.28, 28.7], [-1.39, 5.03, 27.99], [-7.12, 0.01, 27.93], [-6.29, 4.19, 27.39], [-6.04, 4.99, 25.88], [1.32, 4.03, 27.43], [-5.02, 0.58, 26.81], [-2.31, 7.01, 26.81], [2.17, 8.64, 27.09], [-1.67, 5.54, 26.46], [-5.72, 2.7, 27.12], [-3.04, 4.99, 25.67], [-4.58, 6.84, 26.32], [-1.46, 2.6, 26.86], [-2.95, 0.8, 25.52], [-1.51, 1.15, 26.22], [-0.37, 5.28, 25.53], [-7.71, 2.04, 26.02], [-0.37, 1.15, 25.03]], "largest_force_eV_per_A": 0.07}, "notes_on_the_results": {"warnings": ["Alone, the slab of SiC has states deep in its gap, as a face that isn't fully reconstructed does. Its bare levels, the dipole and the work may therefore be far from a real surface's, and so may the line-up where the crystals hardly bond.", "Bi₄Si₃O₁₂'s bare levels, and so the dipole, are those of its partly filled plane, and may be far from a real surface's. So may the line-up, where the crystals hardly bond.", "The joined cell has next to no gap in r²SCAN, so the offsets depend on how the states there are filled.", "The joined cell has rearranged, moving an atom of Bi in Bi₄Si₃O₁₂ by 2.4 Å, and another search could end elsewhere.", "Alone, the slab of Bi₄Si₃O₁₂ has rearranged, moving an atom of O by 1.3 Å. Its bare levels are that slab's, and the work is measured against it.", "The comparison with measurements had no search of the whole zone, and took every spin–orbit shift from r²SCAN, so it doesn't test how the edges of Bi₄Si₃O₁₂ are found here."]}, "run_times": ["structure search with the learned potential PET-MAD and D3 (239 atoms): 914 s on 16 vCPUs (AMD EPYC).", "r²SCAN+rVV10 potentials and edges of a bulk crystal in our DFT code, 2 runs (2 to 38 atoms): 6 to 25 s each on 16 vCPUs (AMD EPYC, Intel Xeon).", "HSE06 band edges of a bulk crystal in our DFT code (2 atoms): 8 s on 16 vCPUs (Intel Xeon).", "HSE06 band edges of a bulk crystal in our DFT code (38 atoms): 42 s on 60 vCPUs (AMD EPYC).", "r²SCAN+rVV10 relaxation of a slab in our DFT code, 3 runs (95 to 239 atoms): 59 to 916 s each on 16 vCPUs (AMD EPYC, Intel Xeon).", "r²SCAN+rVV10 single point of a slab in our DFT code, 3 runs (95 to 239 atoms): 114 to 519 s each on 16 vCPUs (AMD EPYC, Intel Xeon).", "HSE06 band edges of SiC, at listed points and over the zone, in our DFT code (2 atoms): 7 s on 16 vCPUs (Intel Xeon).", "HSE06 band edges of Bi₄Si₃O₁₂, at listed points and over the zone, in our DFT code (38 atoms): 83 s on 16 vCPUs (Intel Xeon).", "HSE06 band edges of Bi₄Si₃O₁₂ over the zone, without and with spin–orbit coupling, each started from r²SCAN, in our DFT code (38 atoms): 3,776 s on 16 vCPUs (Intel Xeon)."]}